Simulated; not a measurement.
{"series": "Reactions of SnCl4 in the gas: exchange at Sn–Cl", "what_changes": "the other molecule", "about": "These values are gathered from the members' own records, and the series may have further members that aren't given here. A pair of members is compared in the methods that have both. The methods disagree on it if two put it in opposite orders, each by more than any stated margin, and it's otherwise too close to tell if one is within that margin. Signs are counted likewise. A percentage is null where the mean size is within the margin. Agreement between methods doesn't show that they're right.", "quantities": [{"quantity": "the reaction's enthalpy at 298 K, in kJ/mol", "methods_and_checks": ["Single points in def2-TZVPD in PySCF, on ωB97X-D3(BJ) structures (or in a few cases ωB97X-V's) that the learned potential OrbMol-v2 proposed, with harmonic thermal terms. Each is one reaction of free molecules in the gas, which was listed by rule, and the pair may react faster in another way. Against measurements on small molecules, ωB97M-V missed three of our five marks. Its reaction enthalpies are off by 7 kJ/mol on average (8%) in 27 cases with no transition metal, which passed, and by 20 (24%) in 14 with one, which missed. Its 16 rates of abstraction are off threefold on average, which passed. Its 12 other rates are off twentyfold, and their changes between like cases by 106%, which missed. The worst are its only two of transition metals: Ti(NMe2)4 with NH3 is ten million times too slow, for no known reason, and Fe(CO)4 with H2, which changes spin, 20,000 times too fast. Its 20 activation energies are off by 7 kJ/mol (42%), which missed. In that order CCSD(T), which lacks that Ti case, is off by 6%, 16%, elevenfold, eightfold and 21%. Four more cases have no calculated rate. Nearly all the rates are of silanes and germanes, and none is of Mo, W, Ru, Rh or Ir, nor of an exchange between centres, a silylation, an addition to an oxo or a transfer of O."], "members": [{"member": "SnCl4 + (CH3)2NNH2 → Sn(CH3N(CH3)NH)Cl3 + HCl", "ωB97M-V": 57.2, "PW6B95-D3(BJ)": 61.6, "PBE0-D3(BJ)": 59.8, "r²SCAN-D4": 59.2}, {"member": "SnCl4 + (CH3)3CNH2 → Sn((CH3)3CNH)Cl3 + HCl", "ωB97M-V": 53.8, "PW6B95-D3(BJ)": 56.4, "PBE0-D3(BJ)": 56.4, "r²SCAN-D4": 57.3}, {"member": "SnCl4 + Al(C2H5)3 → Sn(C2H5)Cl3 + Al(C2H5)2Cl", "note": "Its own record has doubts.", "ωB97M-V": -118.2, "PW6B95-D3(BJ)": -118.5, "PBE0-D3(BJ)": -118.8, "r²SCAN-D4": -119.6}, {"member": "SnCl4 + Al(CH3)3 → Sn(CH3)Cl3 + Al(CH3)2Cl", "note": "Its own record has doubts.", "ωB97M-V": -105.7, "PW6B95-D3(BJ)": -104.9, "PBE0-D3(BJ)": -105.4, "r²SCAN-D4": -105.8}, {"member": "SnCl4 + Al(N(CH3)2)3 → Sn(N(CH3)2)Cl3 + Al(N(CH3)2)2Cl", "note": "Its own record has doubts.", "ωB97M-V": -19.4, "PW6B95-D3(BJ)": -16.8, "PBE0-D3(BJ)": -20.6, "r²SCAN-D4": -20.0}, {"member": "SnCl4 + AlH(CH3)2 → SnHCl3 + Al(CH3)2Cl", "ωB97M-V": -104.9, "PW6B95-D3(BJ)": -103.0, "PBE0-D3(BJ)": -103.8, "r²SCAN-D4": -105.4}, {"member": "SnCl4 + AlH3 → SnHCl3 + AlH2Cl", "ωB97M-V": -95.5, "PW6B95-D3(BJ)": -94.0, "PBE0-D3(BJ)": -94.3, "r²SCAN-D4": -96.4}, {"member": "SnCl4 + AlI3 → SnCl3I + AlClI2", "ωB97M-V": -33.3, "PW6B95-D3(BJ)": -33.2, "PBE0-D3(BJ)": -31.7, "r²SCAN-D4": -33.6}, {"member": "SnCl4 + BBr3 → SnBrCl3 + BBr2Cl", "note": "Its own record has doubts.", "ωB97M-V": -25.7, "PW6B95-D3(BJ)": -26.3, "PBE0-D3(BJ)": -25.8, "r²SCAN-D4": -25.2}, {"member": "SnCl4 + BH3 → SnHCl3 + BH2Cl", "note": "Its own record has doubts.", "ωB97M-V": -31.3, "PW6B95-D3(BJ)": -32.3, "PBE0-D3(BJ)": -34.0, "r²SCAN-D4": -32.4}, {"member": "SnCl4 + CH3C(O)OH → Sn(CH3C(O)O)Cl3 + HCl", "ωB97M-V": 20.1, "PW6B95-D3(BJ)": 24.1, "PBE0-D3(BJ)": 27.0, "r²SCAN-D4": 15.9}, {"member": "SnCl4 + CH3CH(CH3)OH → Sn(CH3CH(CH3)O)Cl3 + HCl", "ωB97M-V": 44.4, "PW6B95-D3(BJ)": 46.9, "PBE0-D3(BJ)": 49.2, "r²SCAN-D4": 43.0}, {"member": "SnCl4 + CH3CH2OH → Sn(CH3CH2O)Cl3 + HCl", "ωB97M-V": 46.3, "PW6B95-D3(BJ)": 48.9, "PBE0-D3(BJ)": 50.9, "r²SCAN-D4": 44.5}, {"member": "SnCl4 + CH3OH → Sn(CH3O)Cl3 + HCl", "ωB97M-V": 50.2, "PW6B95-D3(BJ)": 53.6, "PBE0-D3(BJ)": 54.7, "r²SCAN-D4": 47.9}, {"member": "SnCl4 + CH3SH → Sn(CH3S)Cl3 + HCl", "ωB97M-V": 11.8, "PW6B95-D3(BJ)": 10.2, "PBE0-D3(BJ)": 7.6, "r²SCAN-D4": 10.5}, {"member": "SnCl4 + Ga(CH3)3 → Sn(CH3)Cl3 + Ga(CH3)2Cl", "ωB97M-V": -83.1, "PW6B95-D3(BJ)": -84.1, "PBE0-D3(BJ)": -84.5, "r²SCAN-D4": -84.4}, {"member": "SnCl4 + GeH4 → SnHCl3 + GeH3Cl", "ωB97M-V": 2.0, "PW6B95-D3(BJ)": 2.9, "PBE0-D3(BJ)": 2.5, "r²SCAN-D4": 5.6}, {"member": "SnCl4 + H2O2 → Sn(OOH)Cl3 + HCl", "ωB97M-V": 56.2, "PW6B95-D3(BJ)": 59.6, "PBE0-D3(BJ)": 61.7, "r²SCAN-D4": 50.2}, {"member": "SnCl4 + HBr → SnBrCl3 + HCl", "ωB97M-V": -13.6, "PW6B95-D3(BJ)": -15.2, "PBE0-D3(BJ)": -15.6, "r²SCAN-D4": -13.5}, {"member": "SnCl4 + HCOOH → Sn(HCOO)Cl3 + HCl", "ωB97M-V": 29.7, "PW6B95-D3(BJ)": 33.7, "PBE0-D3(BJ)": 36.8, "r²SCAN-D4": 25.6}, {"member": "SnCl4 + HI → SnCl3I + HCl", "ωB97M-V": -21.2, "PW6B95-D3(BJ)": -25.3, "PBE0-D3(BJ)": -26.1, "r²SCAN-D4": -21.8}, {"member": "SnCl4 + HN(CH3)2 → Sn(N(CH3)2)Cl3 + HCl", "ωB97M-V": 61.2, "PW6B95-D3(BJ)": 65.2, "PBE0-D3(BJ)": 63.1, "r²SCAN-D4": 62.6}, {"member": "SnCl4 + N2H4 → Sn(NH2NH)Cl3 + HCl", "ωB97M-V": 63.2, "PW6B95-D3(BJ)": 67.7, "PBE0-D3(BJ)": 65.7, "r²SCAN-D4": 63.4}, {"member": "SnCl4 + PH3 → Sn(PH2)Cl3 + HCl", "ωB97M-V": 23.9, "PW6B95-D3(BJ)": 21.3, "PBE0-D3(BJ)": 16.7, "r²SCAN-D4": 22.3}, {"member": "SnCl4 + Si2Cl6 → Sn(SiCl3)Cl3 + SiCl4", "ωB97M-V": -44.5, "PW6B95-D3(BJ)": -41.5, "PBE0-D3(BJ)": -39.4, "r²SCAN-D4": -41.0}, {"member": "SnCl4 + Si2H6 → Sn(SiH3)Cl3 + SiH3Cl", "ωB97M-V": -60.3, "PW6B95-D3(BJ)": -57.7, "PBE0-D3(BJ)": -55.0, "r²SCAN-D4": -54.4}, {"member": "SnCl4 + Si2H6 → SnHCl3 + SiH3SiH2Cl", "ωB97M-V": -18.2, "PW6B95-D3(BJ)": -15.9, "PBE0-D3(BJ)": -16.9, "r²SCAN-D4": -14.9}, {"member": "SnCl4 + SiF4 → SnCl3F + SiClF3", "ωB97M-V": 84.1, "PW6B95-D3(BJ)": 86.7, "PBE0-D3(BJ)": 85.3, "r²SCAN-D4": 82.6}, {"member": "SnCl4 + SiH(CH3)3 → SnHCl3 + SiCl(CH3)3", "ωB97M-V": -48.3, "PW6B95-D3(BJ)": -44.1, "PBE0-D3(BJ)": -46.3, "r²SCAN-D4": -45.5}, {"member": "SnCl4 + SiH2Cl2 → Sn(SiHCl2)Cl3 + HCl", "ωB97M-V": 48.1, "PW6B95-D3(BJ)": 43.4, "PBE0-D3(BJ)": 37.3, "r²SCAN-D4": 45.6}, {"member": "SnCl4 + SiH2Cl2 → SnHCl3 + SiHCl3", "ωB97M-V": -27.3, "PW6B95-D3(BJ)": -24.1, "PBE0-D3(BJ)": -25.6, "r²SCAN-D4": -25.5}, {"member": "SnCl4 + SiH2I2 → SnCl3I + SiH2ClI", "ωB97M-V": -36.8, "PW6B95-D3(BJ)": -37.2, "PBE0-D3(BJ)": -35.2, "r²SCAN-D4": -35.9}, {"member": "SnCl4 + SiH3N(CH3)2 → Sn(N(CH3)2)Cl3 + SiH3Cl", "ωB97M-V": 21.7, "PW6B95-D3(BJ)": 23.0, "PBE0-D3(BJ)": 21.1, "r²SCAN-D4": 20.2}, {"member": "SnCl4 + SiH4 → Sn(SiH3)Cl3 + HCl", "ωB97M-V": 32.5, "PW6B95-D3(BJ)": 29.3, "PBE0-D3(BJ)": 22.9, "r²SCAN-D4": 31.1}, {"member": "SnCl4 + SiHCl3 → Sn(SiCl3)Cl3 + HCl", "ωB97M-V": 50.5, "PW6B95-D3(BJ)": 45.6, "PBE0-D3(BJ)": 39.6, "r²SCAN-D4": 48.3}, {"member": "SnCl4 + Zn(C2H5)2 → Sn(C2H5)Cl3 + Zn(C2H5)Cl", "ωB97M-V": -105.7, "PW6B95-D3(BJ)": -106.3, "PBE0-D3(BJ)": -107.1, "r²SCAN-D4": -104.9}], "agreement": {"margin": 4.0, "all methods": {"on_each_member's_sign": {"agree": 35, "disagree": 0, "too_close_to_tell": 1}, "on_each_pair's_order": {"agree": 585, "disagree": 7, "too_close_to_tell": 38}}, "PW6B95-D3(BJ) against ωB97M-V": {"on_each_member's_sign": {"agree": 35, "disagree": 0, "too_close_to_tell": 1}, "on_each_pair's_order": {"agree": 595, "disagree": 0, "too_close_to_tell": 35}, "mean_difference": 0.994, "mean_absolute_difference_as_percent_of_the_mean_size": 5.1, "mean_absolute_difference_in_changes_between_members_as_percent_of_their_mean_size": 4.6}, "PBE0-D3(BJ) against ωB97M-V": {"on_each_member's_sign": {"agree": 35, "disagree": 0, "too_close_to_tell": 1}, "on_each_pair's_order": {"agree": 589, "disagree": 3, "too_close_to_tell": 38}, "mean_difference": 0.231, "mean_absolute_difference_as_percent_of_the_mean_size": 7.1, "mean_absolute_difference_in_changes_between_members_as_percent_of_their_mean_size": 7.6}, "r²SCAN-D4 against ωB97M-V": {"on_each_member's_sign": {"agree": 35, "disagree": 0, "too_close_to_tell": 1}, "on_each_pair's_order": {"agree": 593, "disagree": 0, "too_close_to_tell": 37}, "mean_difference": -0.231, "mean_absolute_difference_as_percent_of_the_mean_size": 3.9, "mean_absolute_difference_in_changes_between_members_as_percent_of_their_mean_size": 4.1}}}, {"quantity": "the enthalpy of the fastest path's highest saddle over the free reactants at 298 K, in kJ/mol", "methods_and_checks": ["Single points in def2-TZVPD in PySCF, on ωB97X-D3(BJ) structures (or in a few cases ωB97X-V's) that the learned potential OrbMol-v2 proposed, with harmonic thermal terms. Each is one reaction of free molecules in the gas, which was listed by rule, and the pair may react faster in another way. Against measurements on small molecules, ωB97M-V missed three of our five marks. Its reaction enthalpies are off by 7 kJ/mol on average (8%) in 27 cases with no transition metal, which passed, and by 20 (24%) in 14 with one, which missed. Its 16 rates of abstraction are off threefold on average, which passed. Its 12 other rates are off twentyfold, and their changes between like cases by 106%, which missed. The worst are its only two of transition metals: Ti(NMe2)4 with NH3 is ten million times too slow, for no known reason, and Fe(CO)4 with H2, which changes spin, 20,000 times too fast. Its 20 activation energies are off by 7 kJ/mol (42%), which missed. In that order CCSD(T), which lacks that Ti case, is off by 6%, 16%, elevenfold, eightfold and 21%. Four more cases have no calculated rate. Nearly all the rates are of silanes and germanes, and none is of Mo, W, Ru, Rh or Ir, nor of an exchange between centres, a silylation, an addition to an oxo or a transfer of O."], "members": [{"member": "SnCl4 + (CH3)2NNH2 → Sn(CH3N(CH3)NH)Cl3 + HCl", "ωB97M-V": 48.9, "PW6B95-D3(BJ)": 53.2, "PBE0-D3(BJ)": 39.2, "r²SCAN-D4": 35.2}, {"member": "SnCl4 + (CH3)3CNH2 → Sn((CH3)3CNH)Cl3 + HCl", "ωB97M-V": 36.1, "PW6B95-D3(BJ)": 38.5, "PBE0-D3(BJ)": 26.1, "r²SCAN-D4": 24.6}, {"member": "SnCl4 + Al(C2H5)3 → Sn(C2H5)Cl3 + Al(C2H5)2Cl", "note": "Its own record has doubts.", "ωB97M-V": -14.0, "PW6B95-D3(BJ)": -18.3, "PBE0-D3(BJ)": -15.8, "r²SCAN-D4": -14.4}, {"member": "SnCl4 + Al(CH3)3 → Sn(CH3)Cl3 + Al(CH3)2Cl", "note": "Its own record has doubts.", "ωB97M-V": -8.8, "PW6B95-D3(BJ)": -12.5, "PBE0-D3(BJ)": -11.3, "r²SCAN-D4": -10.7}, {"member": "SnCl4 + BBr3 → SnBrCl3 + BBr2Cl", "note": "Its own record has doubts.", "ωB97M-V": 44.4, "PW6B95-D3(BJ)": 42.7, "PBE0-D3(BJ)": 36.3, "r²SCAN-D4": 44.5}, {"member": "SnCl4 + BH3 → SnHCl3 + BH2Cl", "note": "Its own record has doubts.", "ωB97M-V": 2.2, "PW6B95-D3(BJ)": -8.4, "PBE0-D3(BJ)": -14.6, "r²SCAN-D4": -13.3}, {"member": "SnCl4 + CH3C(O)OH → Sn(CH3C(O)O)Cl3 + HCl", "ωB97M-V": 37.2, "PW6B95-D3(BJ)": 41.0, "PBE0-D3(BJ)": 38.9, "r²SCAN-D4": 30.8}, {"member": "SnCl4 + CH3CH(CH3)OH → Sn(CH3CH(CH3)O)Cl3 + HCl", "ωB97M-V": 37.8, "PW6B95-D3(BJ)": 41.1, "PBE0-D3(BJ)": 33.5, "r²SCAN-D4": 24.1}, {"member": "SnCl4 + CH3CH2OH → Sn(CH3CH2O)Cl3 + HCl", "ωB97M-V": 40.5, "PW6B95-D3(BJ)": 43.5, "PBE0-D3(BJ)": 36.2, "r²SCAN-D4": 26.4}, {"member": "SnCl4 + CH3OH → Sn(CH3O)Cl3 + HCl", "ωB97M-V": 46.8, "PW6B95-D3(BJ)": 50.5, "PBE0-D3(BJ)": 42.3, "r²SCAN-D4": 31.9}, {"member": "SnCl4 + CH3SH → Sn(CH3S)Cl3 + HCl", "ωB97M-V": 54.8, "PW6B95-D3(BJ)": 46.6, "PBE0-D3(BJ)": 32.0, "r²SCAN-D4": 28.1}, {"member": "SnCl4 + Ga(CH3)3 → Sn(CH3)Cl3 + Ga(CH3)2Cl", "ωB97M-V": 14.0, "PW6B95-D3(BJ)": 11.8, "PBE0-D3(BJ)": 11.5, "r²SCAN-D4": 8.3}, {"member": "SnCl4 + GeH4 → SnHCl3 + GeH3Cl", "ωB97M-V": 145.6, "PW6B95-D3(BJ)": 135.5, "PBE0-D3(BJ)": 130.7, "r²SCAN-D4": 130.4}, {"member": "SnCl4 + H2O2 → Sn(OOH)Cl3 + HCl", "ωB97M-V": 63.9, "PW6B95-D3(BJ)": 66.3, "PBE0-D3(BJ)": 57.8, "r²SCAN-D4": 41.7}, {"member": "SnCl4 + HBr → SnBrCl3 + HCl", "ωB97M-V": 72.7, "PW6B95-D3(BJ)": 63.8, "PBE0-D3(BJ)": 52.5, "r²SCAN-D4": 46.5}, {"member": "SnCl4 + HCOOH → Sn(HCOO)Cl3 + HCl", "ωB97M-V": 42.9, "PW6B95-D3(BJ)": 46.7, "PBE0-D3(BJ)": 42.8, "r²SCAN-D4": 34.4}, {"member": "SnCl4 + HI → SnCl3I + HCl", "ωB97M-V": 79.4, "PW6B95-D3(BJ)": 65.3, "PBE0-D3(BJ)": 53.8, "r²SCAN-D4": 49.9}, {"member": "SnCl4 + HN(CH3)2 → Sn(N(CH3)2)Cl3 + HCl", "ωB97M-V": 35.2, "PW6B95-D3(BJ)": 40.7, "PBE0-D3(BJ)": 26.4, "r²SCAN-D4": 22.8}, {"member": "SnCl4 + N2H4 → Sn(NH2NH)Cl3 + HCl", "ωB97M-V": 52.9, "PW6B95-D3(BJ)": 53.5, "PBE0-D3(BJ)": 40.6, "r²SCAN-D4": 32.7}, {"member": "SnCl4 + PH3 → Sn(PH2)Cl3 + HCl", "ωB97M-V": 121.3, "PW6B95-D3(BJ)": 109.8, "PBE0-D3(BJ)": 92.3, "r²SCAN-D4": 92.0}, {"member": "SnCl4 + Si2Cl6 → Sn(SiCl3)Cl3 + SiCl4", "ωB97M-V": 259.0, "PW6B95-D3(BJ)": 230.9, "PBE0-D3(BJ)": 246.6, "r²SCAN-D4": 251.7}, {"member": "SnCl4 + Si2H6 → Sn(SiH3)Cl3 + SiH3Cl", "ωB97M-V": 167.2, "PW6B95-D3(BJ)": 150.2, "PBE0-D3(BJ)": 150.3, "r²SCAN-D4": 153.1}, {"member": "SnCl4 + Si2H6 → SnHCl3 + SiH3SiH2Cl", "ωB97M-V": 127.6, "PW6B95-D3(BJ)": 116.6, "PBE0-D3(BJ)": 111.7, "r²SCAN-D4": 112.7}, {"member": "SnCl4 + SiF4 → SnCl3F + SiClF3", "ωB97M-V": 120.0, "PW6B95-D3(BJ)": 119.4, "PBE0-D3(BJ)": 122.7, "r²SCAN-D4": 114.2}, {"member": "SnCl4 + SiH(CH3)3 → SnHCl3 + SiCl(CH3)3", "ωB97M-V": 108.2, "PW6B95-D3(BJ)": 101.4, "PBE0-D3(BJ)": 97.5, "r²SCAN-D4": 97.8}, {"member": "SnCl4 + SiH2Cl2 → Sn(SiHCl2)Cl3 + HCl", "ωB97M-V": 219.8, "PW6B95-D3(BJ)": 201.7, "PBE0-D3(BJ)": 187.5, "r²SCAN-D4": 185.5}, {"member": "SnCl4 + SiH2Cl2 → SnHCl3 + SiHCl3", "ωB97M-V": 131.4, "PW6B95-D3(BJ)": 119.8, "PBE0-D3(BJ)": 113.9, "r²SCAN-D4": 113.9}, {"member": "SnCl4 + SiH2I2 → SnCl3I + SiH2ClI", "ωB97M-V": 100.8, "PW6B95-D3(BJ)": 85.9, "PBE0-D3(BJ)": 84.6, "r²SCAN-D4": 89.8}, {"member": "SnCl4 + SiH3N(CH3)2 → Sn(N(CH3)2)Cl3 + SiH3Cl", "ωB97M-V": 27.6, "PW6B95-D3(BJ)": 28.0, "PBE0-D3(BJ)": 25.1, "r²SCAN-D4": 25.8}, {"member": "SnCl4 + SiH4 → Sn(SiH3)Cl3 + HCl", "ωB97M-V": 205.1, "PW6B95-D3(BJ)": 188.9, "PBE0-D3(BJ)": 174.1, "r²SCAN-D4": 172.3}, {"member": "SnCl4 + SiHCl3 → Sn(SiCl3)Cl3 + HCl", "ωB97M-V": 226.8, "PW6B95-D3(BJ)": 207.6, "PBE0-D3(BJ)": 193.3, "r²SCAN-D4": 191.7}, {"member": "SnCl4 + Zn(C2H5)2 → Sn(C2H5)Cl3 + Zn(C2H5)Cl", "ωB97M-V": 6.8, "PW6B95-D3(BJ)": 0.6, "PBE0-D3(BJ)": 4.5, "r²SCAN-D4": 1.1}], "agreement": {"margin": 4.0, "all methods": {"on_each_member's_sign": {"agree": 30, "disagree": 0, "too_close_to_tell": 2}, "on_each_pair's_order": {"agree": 438, "disagree": 14, "too_close_to_tell": 44}}, "PW6B95-D3(BJ) against ωB97M-V": {"on_each_member's_sign": {"agree": 30, "disagree": 0, "too_close_to_tell": 2}, "on_each_pair's_order": {"agree": 463, "disagree": 1, "too_close_to_tell": 32}, "mean_difference": -5.99, "mean_absolute_difference_as_percent_of_the_mean_size": 9.6, "mean_absolute_difference_in_changes_between_members_as_percent_of_their_mean_size": 12.4}, "PBE0-D3(BJ) against ωB97M-V": {"on_each_member's_sign": {"agree": 31, "disagree": 0, "too_close_to_tell": 1}, "on_each_pair's_order": {"agree": 450, "disagree": 10, "too_close_to_tell": 36}, "mean_difference": -12.2, "mean_absolute_difference_as_percent_of_the_mean_size": 14.8, "mean_absolute_difference_in_changes_between_members_as_percent_of_their_mean_size": 14.7}, "r²SCAN-D4 against ωB97M-V": {"on_each_member's_sign": {"agree": 30, "disagree": 0, "too_close_to_tell": 2}, "on_each_pair's_order": {"agree": 445, "disagree": 6, "too_close_to_tell": 45}, "mean_difference": -15.0, "mean_absolute_difference_as_percent_of_the_mean_size": 17.7, "mean_absolute_difference_in_changes_between_members_as_percent_of_their_mean_size": 14.4}}}]}